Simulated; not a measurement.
{"formula": "Ge(PO4)F", "space_group": "Pnma", "property": "infrared spectrum", "method": {"name": "r²SCAN, from the harmonic vibrations at Γ and the Born charges", "program": "dft", "known_error": "In our tests of r²SCAN on 200 measured infrared and Raman lines of 41 crystals, half of the frequencies were within 1.6% and nine in ten within 7%, soft ones worst, but no intensity was compared with a measurement."}, "notes": ["By symmetry, the optical modes are 13Ag + 8B1g + 13B2g + 8B3g, seen in Raman spectra alone; 12B1u + 7B2u + 12B3u, seen in infrared spectra alone; and 8Au, seen in neither.", "Only a few kinds of bond are examined in naming a mode's motion, so it may also stretch others.", "The lines are at their harmonic, transverse frequencies. Stability away from Γ wasn't calculated. Intensities are areas, averaged over directions and for a mole of the formula as it's written. A relative one has the largest as 100, and is null where symmetry forbids the line. Brackets give the direction of the field that is absorbed. Only the main shares of the kinetic energy are given.", "The remaining notes are on the crystal's structure and ground state.", "The gap in r²SCAN is typically 20 to 30% too narrow, by our tests."], "values": {"infrared_active_lines": 31, "strongest_line_cm-1": 1069, "its_intensity_km_per_mol": 1390, "total_intensity_km_per_mol": 5132, "highest_polar_longitudinal_frequency_cm-1": 1224, "lines": [{"frequency_cm-1": 71, "symmetry": "Au", "relative_intensity": null, "raman_active": false, "kinetic_energy": "O 58%, Ge 22%, F 16%"}, {"frequency_cm-1": 105, "symmetry": "Ag", "relative_intensity": null, "raman_active": true, "kinetic_energy": "Ge 74%, O 17%"}, {"frequency_cm-1": 109, "symmetry": "B3g", "relative_intensity": null, "raman_active": true, "kinetic_energy": "O 62%, Ge 19%, F 18%", "motion": "turns PO₄ groups"}, {"frequency_cm-1": 116, "symmetry": "B1g", "relative_intensity": null, "raman_active": true, "kinetic_energy": "O 51%, Ge 37%"}, {"frequency_cm-1": 117, "symmetry": "B3g", "relative_intensity": null, "raman_active": true, "kinetic_energy": "O 83%"}, {"frequency_cm-1": 151, "symmetry": "B3u (∥ a)", "relative_intensity": 3, "raman_active": false, "kinetic_energy": "Ge 63%, O 31%"}, {"frequency_cm-1": 155, "symmetry": "Ag", "relative_intensity": null, "raman_active": true, "kinetic_energy": "O 56%, P 30%", "motion": "shifts PO₄ groups"}, {"frequency_cm-1": 171, "symmetry": "B1g", "relative_intensity": null, "raman_active": true, "kinetic_energy": "O 69%", "motion": "turns PO₄ groups"}, {"frequency_cm-1": 175, "symmetry": "B3g", "relative_intensity": null, "raman_active": true, "kinetic_energy": "Ge 39%, F 29%, O 24%"}, {"frequency_cm-1": 176, "symmetry": "Au", "relative_intensity": null, "raman_active": false, "kinetic_energy": "Ge 31%, F 30%, O 29%"}, {"frequency_cm-1": 177, "symmetry": "B2g", "relative_intensity": null, "raman_active": true, "kinetic_energy": "Ge 39%, F 35%, O 20%"}, {"frequency_cm-1": 185, "symmetry": "B1u (∥ c)", "relative_intensity": 0, "raman_active": false, "kinetic_energy": "O 59%, P 25%", "motion": "shifts PO₄ groups"}, {"frequency_cm-1": 199, "symmetry": "B2g", "relative_intensity": null, "raman_active": true, "kinetic_energy": "O 58%, P 25%", "motion": "shifts PO₄ groups"}, {"frequency_cm-1": 200, "symmetry": "B2u (∥ b)", "relative_intensity": 0, "raman_active": false, "kinetic_energy": "O 88%", "motion": "turns PO₄ groups"}, {"frequency_cm-1": 208, "symmetry": "Ag", "relative_intensity": null, "raman_active": true, "kinetic_energy": "Ge 61%, O 37%"}, {"frequency_cm-1": 210, "symmetry": "B3u (∥ a)", "relative_intensity": 18, "raman_active": false, "kinetic_energy": "O 47%, Ge 45%"}, {"frequency_cm-1": 238, "symmetry": "B1u (∥ c)", "relative_intensity": 0, "raman_active": false, "kinetic_energy": "O 50%, Ge 21%, F 19%"}, {"frequency_cm-1": 251, "symmetry": "B1g", "relative_intensity": null, "raman_active": true, "kinetic_energy": "O 51%, F 44%"}, {"frequency_cm-1": 255, "symmetry": "B2g", "relative_intensity": null, "raman_active": true, "kinetic_energy": "O 61%, Ge 26%"}, {"frequency_cm-1": 255, "symmetry": "B2u (∥ b)", "relative_intensity": 0, "raman_active": false, "kinetic_energy": "F 61%, O 37%"}, {"frequency_cm-1": 274, "symmetry": "Au", "relative_intensity": null, "raman_active": false, "kinetic_energy": "O 53%, F 37%"}, {"frequency_cm-1": 283, "symmetry": "B3g", "relative_intensity": null, "raman_active": true, "kinetic_energy": "O 54%, F 35%"}, {"frequency_cm-1": 285, "symmetry": "B1g", "relative_intensity": null, "raman_active": true, "kinetic_energy": "O 36%, F 34%, P 17%"}, {"frequency_cm-1": 293, "symmetry": "B2u (∥ b)", "relative_intensity": 23, "raman_active": false, "kinetic_energy": "O 55%, Ge 25%, F 19%"}, {"frequency_cm-1": 295, "symmetry": "B1u (∥ c)", "relative_intensity": 0, "raman_active": false, "kinetic_energy": "O 65%, F 24%"}, {"frequency_cm-1": 301, "symmetry": "Au", "relative_intensity": null, "raman_active": false, "kinetic_energy": "O 86%"}, {"frequency_cm-1": 301, "symmetry": "B3u (∥ a)", "relative_intensity": 0, "raman_active": false, "kinetic_energy": "F 56%, O 33%"}, {"frequency_cm-1": 301, "symmetry": "Ag", "relative_intensity": null, "raman_active": true, "kinetic_energy": "F 41%, O 32%, Ge 20%"}, {"frequency_cm-1": 308, "symmetry": "Ag", "relative_intensity": null, "raman_active": true, "kinetic_energy": "F 56%, O 28%"}, {"frequency_cm-1": 316, "symmetry": "B3u (∥ a)", "relative_intensity": 5, "raman_active": false, "kinetic_energy": "O 48%, F 33%"}, {"frequency_cm-1": 320, "symmetry": "B3u (∥ a)", "relative_intensity": 8, "raman_active": false, "kinetic_energy": "O 47%, Ge 26%, P 18%"}, {"frequency_cm-1": 322, "symmetry": "B2g", "relative_intensity": null, "raman_active": true, "kinetic_energy": "O 55%, Ge 21%"}, {"frequency_cm-1": 331, "symmetry": "Ag", "relative_intensity": null, "raman_active": true, "kinetic_energy": "O 67%, P 24%", "motion": "shifts PO₄ groups"}, {"frequency_cm-1": 337, "symmetry": "B2u (∥ b)", "relative_intensity": 2, "raman_active": false, "kinetic_energy": "O 98%", "motion": "bends PO₄ groups"}, {"frequency_cm-1": 375, "symmetry": "B2g", "relative_intensity": null, "raman_active": true, "kinetic_energy": "O 45%, Ge 29%, F 18%"}, {"frequency_cm-1": 381, "symmetry": "B1g", "relative_intensity": null, "raman_active": true, "kinetic_energy": "O 99%", "motion": "bends PO₄ groups"}, {"frequency_cm-1": 394, "symmetry": "B1u (∥ c)", "relative_intensity": 18, "raman_active": false, "kinetic_energy": "Ge 54%, O 37%"}, {"frequency_cm-1": 395, "symmetry": "Au", "relative_intensity": null, "raman_active": false, "kinetic_energy": "O 86%", "motion": "bends PO₄ groups"}, {"frequency_cm-1": 399, "symmetry": "B3g", "relative_intensity": null, "raman_active": true, "kinetic_energy": "O 84%", "motion": "bends PO₄ groups"}, {"frequency_cm-1": 404, "symmetry": "B1u (∥ c)", "relative_intensity": 4, "raman_active": false, "kinetic_energy": "Ge 54%, F 43%", "motion": "stretches Ge–F"}, {"frequency_cm-1": 416, "symmetry": "B2g", "relative_intensity": null, "raman_active": true, "kinetic_energy": "Ge 48%, F 31%"}, {"frequency_cm-1": 446, "symmetry": "Au", "relative_intensity": null, "raman_active": false, "kinetic_energy": "O 89%", "motion": "bends PO₄ groups"}, {"frequency_cm-1": 469, "symmetry": "B2u (∥ b)", "relative_intensity": 16, "raman_active": false, "kinetic_energy": "O 89%"}, {"frequency_cm-1": 475, "symmetry": "B2g", "relative_intensity": null, "raman_active": true, "kinetic_energy": "F 93%", "motion": "stretches Ge–F"}, {"frequency_cm-1": 482, "symmetry": "B1u (∥ c)", "relative_intensity": 0, "raman_active": false, "kinetic_energy": "F 89%", "motion": "stretches Ge–F"}, {"frequency_cm-1": 486, "symmetry": "B3u (∥ a)", "relative_intensity": 14, "raman_active": false, "kinetic_energy": "F 80%", "motion": "stretches Ge–F"}, {"frequency_cm-1": 489, "symmetry": "Ag", "relative_intensity": null, "raman_active": true, "kinetic_energy": "O 94%", "motion": "bends PO₄ groups"}, {"frequency_cm-1": 492, "symmetry": "Ag", "relative_intensity": null, "raman_active": true, "kinetic_energy": "F 81%, O 16%", "motion": "stretches Ge–F"}, {"frequency_cm-1": 492, "symmetry": "B1g", "relative_intensity": null, "raman_active": true, "kinetic_energy": "O 92%"}, {"frequency_cm-1": 506, "symmetry": "B3g", "relative_intensity": null, "raman_active": true, "kinetic_energy": "O 87%"}, {"frequency_cm-1": 510, "symmetry": "B3u (∥ a)", "relative_intensity": 2, "raman_active": false, "kinetic_energy": "O 88%", "motion": "bends PO₄ groups"}, {"frequency_cm-1": 515, "symmetry": "B2g", "relative_intensity": null, "raman_active": true, "kinetic_energy": "O 86%", "motion": "bends PO₄ groups"}, {"frequency_cm-1": 517, "symmetry": "B1u (∥ c)", "relative_intensity": 9, "raman_active": false, "kinetic_energy": "O 88%", "motion": "bends PO₄ groups"}, {"frequency_cm-1": 565, "symmetry": "Au", "relative_intensity": null, "raman_active": false, "kinetic_energy": "P 39%, O 34%, Ge 27%", "motion": "stretches Ge–O"}, {"frequency_cm-1": 575, "symmetry": "B2u (∥ b)", "relative_intensity": 1, "raman_active": false, "kinetic_energy": "P 41%, O 34%, Ge 25%", "motion": "stretches Ge–O"}, {"frequency_cm-1": 578, "symmetry": "B3g", "relative_intensity": null, "raman_active": true, "kinetic_energy": "P 41%, O 40%, Ge 19%", "motion": "bends PO₄ groups"}, {"frequency_cm-1": 591, "symmetry": "B1g", "relative_intensity": null, "raman_active": true, "kinetic_energy": "O 39%, P 38%, Ge 24%", "motion": "stretches Ge–O"}, {"frequency_cm-1": 624, "symmetry": "Ag", "relative_intensity": null, "raman_active": true, "kinetic_energy": "O 71%, P 28%", "motion": "bends PO₄ groups"}, {"frequency_cm-1": 627, "symmetry": "B3u (∥ a)", "relative_intensity": 3, "raman_active": false, "kinetic_energy": "O 64%, P 33%", "motion": "bends PO₄ groups"}, {"frequency_cm-1": 629, "symmetry": "B1u (∥ c)", "relative_intensity": 0, "raman_active": false, "kinetic_energy": "O 65%, P 34%", "motion": "bends PO₄ groups"}, {"frequency_cm-1": 635, "symmetry": "B2g", "relative_intensity": null, "raman_active": true, "kinetic_energy": "O 65%, P 34%", "motion": "bends PO₄ groups"}, {"frequency_cm-1": 641, "symmetry": "Ag", "relative_intensity": null, "raman_active": true, "kinetic_energy": "O 53%, P 33%", "motion": "bends PO₄ groups"}, {"frequency_cm-1": 642, "symmetry": "B1u (∥ c)", "relative_intensity": 2, "raman_active": false, "kinetic_energy": "O 65%, P 32%", "motion": "bends PO₄ groups"}, {"frequency_cm-1": 646, "symmetry": "B3u (∥ a)", "relative_intensity": 2, "raman_active": false, "kinetic_energy": "O 57%, P 31%", "motion": "bends PO₄ groups"}, {"frequency_cm-1": 660, "symmetry": "B2g", "relative_intensity": null, "raman_active": true, "kinetic_energy": "O 64%, P 26%", "motion": "bends PO₄ groups"}, {"frequency_cm-1": 1018, "symmetry": "Ag", "relative_intensity": null, "raman_active": true, "kinetic_energy": "O 65%, P 35%", "motion": "stretches P–O antisymmetrically"}, {"frequency_cm-1": 1036, "symmetry": "B2g", "relative_intensity": null, "raman_active": true, "kinetic_energy": "O 67%, P 33%", "motion": "stretches P–O antisymmetrically"}, {"frequency_cm-1": 1051, "symmetry": "B1u (∥ c)", "relative_intensity": 22, "raman_active": false, "kinetic_energy": "O 70%, P 30%", "motion": "stretches P–O antisymmetrically"}, {"frequency_cm-1": 1063, "symmetry": "B3u (∥ a)", "relative_intensity": 6, "raman_active": false, "kinetic_energy": "O 96%", "motion": "stretches P–O"}, {"frequency_cm-1": 1068, "symmetry": "Au", "relative_intensity": null, "raman_active": false, "kinetic_energy": "O 65%, P 35%", "motion": "stretches P–O antisymmetrically"}, {"frequency_cm-1": 1068, "symmetry": "B3g", "relative_intensity": null, "raman_active": true, "kinetic_energy": "O 65%, P 35%", "motion": "stretches P–O antisymmetrically"}, {"frequency_cm-1": 1069, "symmetry": "B2u (∥ b)", "relative_intensity": 100, "raman_active": false, "kinetic_energy": "O 64%, P 35%", "motion": "stretches P–O antisymmetrically"}, {"frequency_cm-1": 1069, "symmetry": "Ag", "relative_intensity": null, "raman_active": true, "kinetic_energy": "O 73%, P 27%", "motion": "stretches P–O antisymmetrically"}, {"frequency_cm-1": 1073, "symmetry": "B2g", "relative_intensity": null, "raman_active": true, "kinetic_energy": "O 93%", "motion": "stretches P–O"}, {"frequency_cm-1": 1074, "symmetry": "B3u (∥ a)", "relative_intensity": 48, "raman_active": false, "kinetic_energy": "O 72%, P 28%", "motion": "stretches P–O antisymmetrically"}, {"frequency_cm-1": 1078, "symmetry": "B1g", "relative_intensity": null, "raman_active": true, "kinetic_energy": "O 64%, P 36%", "motion": "stretches P–O antisymmetrically"}, {"frequency_cm-1": 1080, "symmetry": "B1u (∥ c)", "relative_intensity": 47, "raman_active": false, "kinetic_energy": "O 86%", "motion": "stretches P–O"}, {"frequency_cm-1": 1114, "symmetry": "Ag", "relative_intensity": null, "raman_active": true, "kinetic_energy": "O 92%", "motion": "stretches P–O"}, {"frequency_cm-1": 1155, "symmetry": "B1u (∥ c)", "relative_intensity": 12, "raman_active": false, "kinetic_energy": "O 71%, P 26%", "motion": "stretches P–O antisymmetrically"}, {"frequency_cm-1": 1187, "symmetry": "B2g", "relative_intensity": null, "raman_active": true, "kinetic_energy": "O 66%, P 32%", "motion": "stretches P–O antisymmetrically"}, {"frequency_cm-1": 1210, "symmetry": "B3u (∥ a)", "relative_intensity": 1, "raman_active": false, "kinetic_energy": "O 68%, P 32%", "motion": "stretches P–O antisymmetrically"}]}, "structure": {"cell": {"a": 7.194, "b": 6.029, "c": 7.07}, "sites": [["Ge", "4c", 0.127, 0.25, 0.2471], ["P", "4c", 0.3718, 0.25, 0.6191], ["O", "4c", 0.0514, 0.25, 0.9986], ["O", "4c", 0.1985, 0.25, 0.4945], ["O", "8d", 0.13, 0.5514, 0.2538], ["F", "4c", 0.3785, 0.25, 0.1622]], "relaxed_in": "r²SCAN", "starting_structure": "a guess, made by putting other elements into another crystal's structure, and relaxing or resizing it with learned potentials"}, "ground_state": {"method": "r²SCAN", "program": "dft", "energy_above_hull_meV_per_atom": 0, "magnetic_order": "none"}, "notes_on_the_results": {"notes": ["The Born charges, as means over directions and each element's atoms, are 4.27 for Ge, 3.80 for P, −1.70 for O and −1.25 for F. A line's dipole needn't follow from the mean Born charges, since their principal values run from −3.09 to −0.98 for O and from −2.18 to −0.77 for F."]}, "run_times": {"this_property": ["r²SCAN DFPT Γ-point phonons, permittivity and Born charges with their ground state (28 atoms, 36 k-points, further k-points of its own for the field's response): 58 s on 16 vCPUs (AMD EPYC)."]}}